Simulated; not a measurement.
{"material": "Pm-3m FeNi₃(100) on Fm-3m SrO(100)", "family": "metals on semiconductors and insulators", "design": {"substrate": "SrO", "film": "FeNi3", "fit": 1}, "method": "One abrupt interface between two stoichiometric slabs in vacuum, at 0 K, with the film strained to the substrate. Indices are on the axes of each space group's standard setting. Each crystal was relaxed beforehand in r²SCAN+rVV10 in VASP. The learned potential PET-MAD ranked its faces and endings, and with D3 chose the arrangement, and but for magnetic metals and some other magnets set the film's thinning and inner displacements and each slab's far face, which DFT holds as they are. r²SCAN+rVV10 in our DFT code (PAW, 480 eV, dipole correction) relaxed up to 6 Å on each side of the interface, and the same atoms of each slab alone, for up to three pairs of endings. The values are those of the pair with the highest work of separation less the cost of its two cuts, which is the potential's less what the bare slabs gain in DFT. Band edges are those of the unstrained bulk crystals in HSE06, plus any spin–orbit shift from r²SCAN in VASP, lined up by the atoms' potentials in each slab's middle, and followed to the interface along any field there.", "check_against_measurements": {"summary": "The barriers were compared with published measurements on 249 pairs, whatever face was measured and with a pair's two barriers related by its measured gap, and were 0.45 eV off for electrons and 0.53 for holes (root mean square), with the largest misses on wide gaps. Their differences between two substrates under one metal beat predicting none, though for electrons only narrowly without the gaps of over 5 eV, but those between two metals on one substrate didn't: they were 0.44 eV off against 0.38, though 70% of those measured at 0.2 eV or more had the right sign. The works were compared with those of 62 pairs, mostly from liquid drops on ceramics or glass and then raised by 28% (the median by which the solid metals' calculated surface energies exceed their liquids' measured surface tensions), and were 0.76 J/m² too high on average, most of all on nitrides, SiC and diamond, and their differences were worse than predicting none (1.04 against 0.54 J/m²). The dipole is unchecked. Where two metals' barriers were calculated to differ by 0.65 eV or more, the measured difference was typically a third of that, so a ranking of metals is the calculation's, and may not hold in real contacts. The 25 electron barriers that were calculated at 0.6 eV or less, with 1.5 eV or more for holes, were 0.5 eV too low on average. About a fifth of the library was added after this comparison: most of its magnets, ordered alloys and semimetals, every crystal of over 24 atoms, and those with Pr, Nd or a noble gas. Eleven electron barriers with those metals, seven of them Cr's, were then 0.77 eV off, or 0.43 without Cr on BN, which was 2.2 eV too low. Three more were stopped unfinished.", "properties": {"electron barrier": {"bar": "missed, with an error in a change of substrate of 0.63 eV, against a bar of 0.40 and 1.31 for predicting no change", "least_change_taken_as_resolved": "0.65 eV"}, "hole barrier": {"bar": "missed, with an error in a change of substrate of 0.80 eV, against a bar of 0.40 and 1.71 for predicting no change", "least_change_taken_as_resolved": "0.8 eV"}}, "failed": {"a barrier's change between two metals on one substrate": "an error of 0.44 eV, against a bar of 0.40 and 0.38 for predicting no change", "work of separation": "an error in a change of 1.04 J/m², against a bar of 0.45 and 0.54 for predicting no change"}}, "known_limit": "Against measurements of liquid metals on crystals with a gap, this method's works of separation did worse than predicting no change. They are those of ideal, clean faces, and can be many times the measured ones, above all on diamond, SiC and nitrides. Our DFT code often warns that a k-mesh, which is shifted off Γ, lacks the crystal's symmetry. For 107 bulk crystals with that warning, the HSE06 gaps were within 0.1 eV of VASP's. Its effect on the slabs is untested.", "warnings": ["Nothing tests how far the two crystals would react in time, or whether this interface could be grown. Other faces, endings or oxygen contents can give very different values."], "caution": "Some of these results are doubtful; see the notes after them.", "substrate": {"formula": "SrO", "space_group": "Fm-3m", "lattice_lengths_A": [5.149, 5.149, 5.149], "face": "(100)", "cells_in_the_ending": 1, "outer_planes_before_relaxing": "SrO, SrO at 2.6 Å", "on_the_relaxed_bare_face": "each element's outermost atom lies at a depth of 0.0 Å for Sr and 0.1 Å for O", "hse06_gap_eV": 4.77, "r2scan_rvv10_gap_without_spin_orbit_coupling_eV": 3.75, "spin_orbit_coupling_included": true, "bare_ionisation_energy_eV": 4.81, "bare_electron_affinity_eV": 0.04}, "film": {"formula": "FeNi3", "space_group": "Pm-3m", "lattice_lengths_A": [3.505, 3.505, 3.505], "face": "(100)", "cells_in_the_ending": 1, "outer_planes_before_relaxing": "FeNi, Ni₂ at 1.8 Å", "on_the_relaxed_bare_face": "each element's outermost atom lies at a depth of 0.0 Å for Fe and 0.1 Å for Ni", "note": "The lattice lengths are the unstrained crystal's, and the bare levels the strained film's.", "bare_work_function_eV": 4.69}, "fit": "1 cell of FeNi₃(100) on 1 of SrO(100), with [001] along [011], in 13.3 Å² and 30 atoms; the film is strained by +3.9% and +3.9% in the plane and −4.3% along its normal", "values": {"electron_barrier_eV": 0.96, "hole_barrier_eV": 3.81, "work_of_separation_J_per_m2": 1.58, "shortest_distance_across_A": 2.11, "interface_dipole_eV": 3.69}, "standard_errors": {}, "definitions": {"electron_barrier_eV": "The substrate's conduction edge less the Fermi level.", "hole_barrier_eV": "The Fermi level less the substrate's valence edge.", "work_of_separation_J_per_m2": "The energy to part the interface into two relaxed slabs, with the film still strained.", "shortest_distance_across_A": "The shortest distance between an atom of the substrate and one of the film.", "interface_dipole_eV": "How far joining raises the film's levels against the substrate's, from where a common vacuum level puts them."}, "search": ["the learned potential PET-MAD, with D3's dispersion, relaxed 32 placings of 2 pairs of endings, and has a work of separation of 1.61 J/m² for this one", "SrO ends, before relaxing and in one cell of its face, in SrO, SrO at 2.6 Å", "FeNi₃ ends, before relaxing and in one cell of its face, in FeNi, Ni₂ at 1.8 Å", "the potential has no spin, and was given Cr in place of Fe", "in the search, ferromagnetic FeNi₃ kept its bulk's structure throughout"], "other_endings": ["in the same DFT with FeNi₃ ending in Ni₂, FeNi at 1.8 Å, which ranks 0.78 J/m² behind: electron barrier 3.06 eV, hole barrier 1.72 eV, dipole +1.59 eV and work of separation 0.75 J/m², with a bare work function of 4.68 eV for FeNi₃ and Ni–Sr nearest across (its joined cell's furthest atom, of Ni, moved 0.11 Å)"], "bonding": "shortest distance across 2.11 Å (Fe–O, the film's atom first); contacts within 1.17 times their covalent radii and 0.7 Å of both atoms' shortest: Fe–O 7.5 per nm² at 2.11 Å, Ni–Sr 7.5 per nm² at 2.65 Å", "structure": {"cell_A": [[3.641, 0.0, 0.0], [0.0, 3.641, 0.0], [0.0, 0.0, 43.2]], "symbols": "Sr O Sr O Sr O Sr O Sr O Sr O Sr O Ni Ni Fe Ni Ni Ni Fe Ni Ni Ni Fe Ni Ni Ni Fe Ni", "substrate_atoms": 14, "positions_from_the_learned_potential_A": [[3.64, 0.0, 6.85], [1.82, 1.82, 6.92], [1.82, 1.82, 9.4], [3.64, 0.0, 9.4], [0.0, 0.0, 11.98], [1.82, 1.82, 11.98], [1.82, 1.82, 14.55], [0.0, 0.0, 14.55], [0.0, 0.0, 17.13], [1.82, 1.82, 17.13], [1.83, 1.82, 19.68], [0.0, 3.64, 19.68], [0.0, 3.64, 22.21], [1.83, 1.82, 22.48], [0.0, 1.82, 36.35], [1.83, 0.0, 36.35], [1.83, 1.82, 34.68], [0.0, 0.0, 34.68], [0.0, 1.82, 33.0], [1.83, 0.0, 33.0], [1.83, 1.82, 31.32], [0.0, 0.0, 31.32], [0.0, 1.82, 29.64], [1.83, 0.0, 29.64], [1.83, 1.82, 27.97], [0.0, 0.0, 27.97], [0.0, 1.82, 26.29], [1.83, 0.0, 26.29], [1.83, 1.82, 24.61], [0.0, 0.0, 24.61]], "relaxed_positions_A": [[3.64, 0.0, 6.85], [1.82, 1.82, 6.92], [1.82, 1.82, 9.4], [3.64, 0.0, 9.4], [0.0, 0.0, 11.98], [1.82, 1.82, 11.98], [1.82, 1.82, 14.55], [0.0, 0.0, 14.55], [0.0, 0.0, 17.13], [1.82, 1.82, 17.13], [1.82, 1.82, 19.69], [0.0, 3.64, 19.67], [0.0, 3.64, 22.23], [1.82, 1.82, 22.3], [0.0, 1.82, 36.35], [1.82, 0.0, 36.35], [1.82, 1.82, 34.68], [0.0, 0.0, 34.68], [0.0, 1.82, 33.0], [1.82, 0.0, 33.0], [1.82, 1.82, 31.32], [0.0, 0.0, 31.32], [0.0, 1.82, 29.64], [1.82, 0.0, 29.64], [1.82, 1.82, 27.97], [0.0, 0.0, 27.99], [0.0, 1.82, 26.33], [1.82, 0.0, 26.33], [1.82, 1.82, 24.41], [0.0, 0.0, 24.87]], "largest_force_eV_per_A": 0.059}, "notes_on_the_results": {"warnings": ["The slab of SrO carries a field, by which its levels are put 0.17 eV lower at the interface than in its middle. The values are less sure for that."]}, "run_times": ["structure search with the learned potential PET-MAD and D3 (30 atoms): 71 s on 16 vCPUs (AMD EPYC).", "r²SCAN+rVV10 potentials and edges of a bulk crystal in our DFT code (2 atoms): 6 s on 16 vCPUs (Intel Xeon).", "HSE06 band edges of a bulk crystal in our DFT code (2 atoms): 6 s on 16 vCPUs (Intel Xeon).", "r²SCAN+rVV10 relaxation of a slab in our DFT code (30 atoms): 1,476 s on 16 vCPUs (AMD EPYC).", "r²SCAN+rVV10 single point of a slab in our DFT code (30 atoms): 1,115 s on 16 vCPUs (AMD EPYC).", "r²SCAN+rVV10 relaxation of a slab in our DFT code, 4 runs (14 to 30 atoms): 20 to 277 s each on 16 vCPUs (AMD EPYC, Intel Xeon).", "r²SCAN+rVV10 single point of a slab in our DFT code, 4 runs (14 to 30 atoms): 15 to 221 s each on 16 vCPUs (AMD EPYC, Intel Xeon)."]}